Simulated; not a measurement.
{"material": "F-43m AlAs(110) on F-43m GaN(110)", "family": "junctions of semiconductors and insulators", "design": {"substrate": "GaN F-43m", "film": "AlAs", "fit": 1}, "method": "One abrupt interface between two stoichiometric slabs in vacuum, at 0 K, with the film strained to the substrate. Indices are on the axes of each space group's standard setting. Each crystal was relaxed beforehand in r²SCAN+rVV10 in VASP. The learned potential PET-MAD ranked its faces and endings, and with D3 chose the arrangement, and but for magnetic metals and some other magnets set the film's thinning and inner displacements and each slab's far face, which DFT holds as they are. r²SCAN+rVV10 in our DFT code (PAW, 480 eV, dipole correction) relaxed up to 6 Å on each side of the interface, and the same atoms of each slab alone, for up to three pairs of endings. The values are those of the pair with the highest work of separation less the cost of its two cuts, which is the potential's less what the bare slabs gain in DFT. Band edges are those of the unstrained bulk crystals in HSE06, plus any spin–orbit shift from r²SCAN in VASP, lined up by the atoms' potentials in each slab's middle, and followed to the interface along any field there.", "check_against_measurements": {"summary": "The valence offsets were compared with published measurements on 103 pairs, whatever face was measured, and the conduction offsets on 40, many of them derived from measured gaps. They were 0.91 and 0.93 eV off (root mean square). Half of the valence offsets were within 0.38 eV, but 19 missed by over 1 eV, and the worst by 3.9 eV. Sorted afterwards, those with a face that is said to be made neutral by a partly filled plane, or with a warning of a field, did no better than predicting no change, and those with a gap of over 6 eV were about 1.2 eV off. The work and the dipole are unchecked. About a fifth of the library was added after this comparison: most of its magnets, ordered alloys and semimetals, every crystal of over 24 atoms, and those with Pr, Nd or a noble gas.", "properties": {"valence offset": {"bar": "missed, with a mean error in a change of 0.92 eV, against a bar of 0.35 and 1.76 for predicting no change", "least_change_taken_as_resolved": "0.95 eV"}, "conduction offset": {"bar": "missed, with a mean error in a change of 0.70 eV, against a bar of 0.35 and 1.42 for predicting no change", "least_change_taken_as_resolved": "0.95 eV"}}}, "known_limit": "Our DFT code often warns that a k-mesh, which is shifted off Γ, lacks the crystal's symmetry. For 107 bulk crystals with that warning, the HSE06 gaps were within 0.1 eV of VASP's. Its effect on the slabs is untested.", "warnings": ["Nothing tests how far the two crystals would react in time, or whether this interface could be grown. Other faces, endings or oxygen contents can give very different values."], "substrate": {"formula": "GaN", "space_group": "F-43m", "lattice_lengths_A": [4.497, 4.497, 4.497], "face": "(110)", "cells_in_the_ending": 1, "outer_planes_before_relaxing": "GaN, GaN at 1.6 Å", "on_the_relaxed_bare_face": "each element's outermost atom lies at a depth of 0.0 Å for N and 0.2 Å for Ga", "hse06_gap_eV": 3.0, "r2scan_rvv10_gap_without_spin_orbit_coupling_eV": 2.14, "spin_orbit_coupling_included": true, "bare_ionisation_energy_eV": 6.66, "bare_electron_affinity_eV": 3.66}, "film": {"formula": "AlAs", "space_group": "F-43m", "lattice_lengths_A": [5.667, 5.667, 5.667], "face": "(110)", "cells_in_the_ending": 1, "outer_planes_before_relaxing": "AlAs, AlAs at 2.0 Å", "on_the_relaxed_bare_face": "each element's outermost atom lies at a depth of 0.0 Å for As and 0.7 Å for Al", "note": "The lattice lengths are the unstrained crystal's, and the bare levels the strained film's.", "hse06_gap_eV": 1.98, "r2scan_rvv10_gap_without_spin_orbit_coupling_eV": 1.76, "spin_orbit_coupling_included": true, "bare_ionisation_energy_eV": 5.62, "bare_electron_affinity_eV": 3.64}, "fit": "2 cells of AlAs(110) on 3 of GaN(110), with [001] along [1-1-2], in 42.9 Å² and 108 atoms; the film is strained by −2.8% and −2.8% in the plane and +1.9% along its normal", "values": {"valence_offset_eV": 1.22, "conduction_offset_eV": 0.2, "work_of_separation_J_per_m2": 1.75, "shortest_distance_across_A": 1.85, "interface_dipole_eV": 0.18, "alignment": "staggered (type II), with the lower conduction edge in GaN and the higher valence edge in AlAs"}, "standard_errors": {}, "definitions": {"valence_offset_eV": "The film's valence edge less the substrate's.", "conduction_offset_eV": "The film's conduction edge less the substrate's.", "work_of_separation_J_per_m2": "The energy to part the interface into two relaxed slabs, with the film still strained.", "shortest_distance_across_A": "The shortest distance between an atom of the substrate and one of the film.", "interface_dipole_eV": "How far joining raises the film's levels against the substrate's, from where a common vacuum level puts them."}, "search": ["the learned potential PET-MAD, with D3's dispersion, relaxed 32 placings, and has a work of separation of 1.68 J/m² for this one", "GaN ends, before relaxing and in one cell of its face, in GaN, GaN at 1.6 Å", "AlAs ends, before relaxing and in one cell of its face, in AlAs, AlAs at 2.0 Å"], "other_endings": [], "bonding": "shortest distance across 1.85 Å (Al–N, the film's atom first); contacts within 1.17 times their covalent radii and 0.7 Å of both atoms' shortest: Al–N 4.7 per nm² at 1.85–1.94 Å, As–N 2.3 per nm² at 1.95 Å, As–Ga 2.3 per nm² at 2.38 Å, Al–Ga 2.3 per nm² at 2.53 Å", "structure": {"cell_A": [[3.18, 4.497, 0.0], [-6.359, 4.497, 0.0], [0.0, 0.0, 50.4]], "symbols": "Ga N Ga N Ga N Ga N Ga N Ga N Ga N Ga N Ga N Ga N Ga N Ga N Ga N Ga N Ga N Ga N Ga N Ga N Ga N Ga N Ga N Ga N Ga N Ga N Ga N Ga N Ga N Ga N Ga N Ga N Ga N Ga N Ga N Ga N Ga N Ga N Al As Al As Al As Al As Al As Al As Al As Al As Al As Al As Al As Al As Al As Al As Al As Al As Al As Al As", "substrate_atoms": 72, "positions_from_the_learned_potential_A": [[-1.59, 6.96, 7.56], [-3.18, 3.36, 7.33], [-3.18, 4.51, 8.89], [-1.59, 5.61, 8.93], [-1.59, 6.75, 10.54], [-3.18, 7.88, 10.51], [-3.18, 4.5, 12.1], [-1.59, 5.62, 12.1], [-1.59, 6.74, 13.69], [-3.18, 7.87, 13.69], [-0.0, 4.5, 15.28], [-1.59, 5.62, 15.28], [-1.59, 6.74, 16.87], [-3.18, 3.37, 16.87], [-3.18, 4.5, 18.46], [-1.59, 5.62, 18.46], [-1.59, 6.74, 20.05], [-3.18, 7.87, 20.06], [-3.19, 4.49, 21.61], [-1.61, 5.61, 21.65], [-1.6, 6.7, 23.26], [-3.15, 7.92, 23.27], [-3.19, 4.43, 24.79], [-1.56, 5.44, 24.78], [1.59, 2.47, 7.56], [-3.18, 7.86, 7.33], [0.0, 0.02, 8.89], [-4.77, 5.61, 8.93], [1.59, 2.26, 10.54], [0.0, 3.38, 10.51], [0.0, 0.0, 12.1], [-4.77, 5.62, 12.1], [1.59, 2.25, 13.69], [0.0, 3.37, 13.69], [-3.18, 4.5, 15.28], [-4.77, 5.62, 15.28], [1.59, 2.25, 16.87], [-3.18, 7.87, 16.87], [0.0, 0.0, 18.46], [-4.77, 5.62, 18.46], [1.59, 2.26, 20.04], [-0.0, 3.37, 20.04], [-6.34, 4.51, 21.63], [-4.75, 5.63, 21.64], [-4.73, 6.78, 23.21], [0.01, 3.33, 23.15], [0.05, 0.14, 24.81], [-4.69, 5.72, 24.89], [-1.59, 2.47, 7.56], [0.0, 3.36, 7.33], [0.0, 4.51, 8.89], [1.59, 5.61, 8.93], [-1.59, 2.26, 10.54], [-3.18, 3.38, 10.51], [-0.0, 4.5, 12.1], [-1.59, 1.12, 12.1], [-1.59, 2.25, 13.69], [-3.18, 3.37, 13.69], [3.18, 4.5, 15.28], [1.59, 5.62, 15.28], [-1.59, 2.25, 16.87], [-0.0, 3.37, 16.87], [-0.0, 4.5, 18.46], [-1.59, 1.12, 18.46], [-1.59, 2.25, 20.03], [-3.18, 3.36, 20.05], [-0.01, 4.5, 21.62], [1.59, 5.61, 21.62], [-1.6, 2.27, 23.16], [-3.23, 3.35, 23.2], [0.07, 4.27, 24.87], [-1.64, 1.18, 24.77], [-1.4, 6.08, 42.36], [-2.31, 8.16, 43.07], [-4.85, 4.57, 40.89], [-2.43, 4.61, 40.74], [-1.65, 5.72, 38.72], [-2.41, 8.01, 38.77], [-4.84, 4.58, 36.71], [-2.43, 4.61, 36.7], [-1.66, 5.71, 34.66], [-2.43, 7.99, 34.66], [-4.84, 4.58, 32.62], [-2.43, 4.61, 32.62], [-1.69, 5.66, 30.56], [-2.41, 7.95, 30.64], [-4.86, 4.6, 28.66], [-2.4, 4.7, 28.42], [-1.42, 6.12, 26.49], [-2.85, 7.97, 26.87], [1.78, 3.83, 42.36], [0.87, 5.91, 43.07], [-1.67, 2.32, 40.89], [0.75, 2.37, 40.74], [1.53, 3.47, 38.72], [0.77, 5.76, 38.77], [-1.66, 2.33, 36.71], [0.75, 2.37, 36.7], [1.52, 3.46, 34.66], [0.75, 5.74, 34.66], [-1.66, 2.33, 32.62], [0.75, 2.37, 32.62], [1.54, 3.48, 30.59], [0.71, 5.75, 30.56], [-1.62, 2.41, 28.58], [0.73, 2.34, 28.62], [1.34, 2.57, 26.25], [-2.24, 2.34, 26.19]], "relaxed_positions_A": [[-1.59, 6.96, 7.56], [-3.18, 3.36, 7.33], [-3.18, 4.51, 8.89], [-1.59, 5.61, 8.93], [-1.59, 6.75, 10.54], [-3.18, 7.88, 10.51], [-3.18, 4.5, 12.1], [-1.59, 5.62, 12.1], [-1.59, 6.74, 13.69], [-3.18, 7.87, 13.69], [0.0, 4.5, 15.28], [-1.59, 5.62, 15.28], [-1.59, 6.74, 16.87], [-3.18, 3.37, 16.87], [-3.18, 4.5, 18.46], [-1.59, 5.62, 18.46], [-1.59, 6.74, 20.06], [-3.18, 7.88, 20.06], [-3.19, 4.49, 21.62], [-1.61, 5.62, 21.65], [-1.6, 6.7, 23.28], [-3.15, 7.92, 23.27], [-3.18, 4.43, 24.8], [-1.55, 5.43, 24.8], [1.59, 2.47, 7.56], [-3.18, 7.86, 7.33], [0.0, 0.02, 8.89], [-4.77, 5.61, 8.93], [1.59, 2.26, 10.54], [0.0, 3.38, 10.51], [0.0, 0.0, 12.1], [-4.77, 5.62, 12.1], [1.59, 2.25, 13.69], [0.0, 3.37, 13.69], [-3.18, 4.5, 15.28], [-4.77, 5.62, 15.28], [1.59, 2.25, 16.87], [-3.18, 7.87, 16.87], [0.0, 0.0, 18.46], [-4.77, 5.62, 18.46], [1.59, 2.26, 20.05], [-0.0, 3.37, 20.03], [-6.35, 4.51, 21.64], [-4.75, 5.63, 21.64], [-4.73, 6.78, 23.22], [0.0, 3.33, 23.14], [0.05, 0.14, 24.82], [-4.69, 5.73, 24.89], [-1.59, 2.47, 7.56], [0.0, 3.36, 7.33], [0.0, 4.51, 8.89], [1.59, 5.61, 8.93], [-1.59, 2.26, 10.54], [-3.18, 3.38, 10.51], [0.0, 4.5, 12.1], [-1.59, 1.12, 12.1], [-1.59, 2.25, 13.69], [-3.18, 3.37, 13.69], [3.18, 4.5, 15.28], [1.59, 5.62, 15.28], [-1.59, 2.25, 16.87], [0.0, 3.37, 16.87], [0.0, 4.5, 18.46], [-1.59, 1.12, 18.46], [-1.59, 2.25, 20.04], [-3.18, 3.37, 20.05], [-0.01, 4.5, 21.62], [1.58, 5.61, 21.62], [-1.61, 2.27, 23.17], [-3.23, 3.35, 23.2], [0.08, 4.26, 24.86], [-1.64, 1.17, 24.77], [-1.4, 6.05, 42.4], [-2.32, 8.14, 43.11], [-4.85, 4.55, 40.93], [-2.43, 4.59, 40.79], [-1.65, 5.7, 38.76], [-2.41, 7.99, 38.81], [-4.84, 4.56, 36.75], [-2.43, 4.59, 36.75], [-1.66, 5.69, 34.71], [-2.43, 7.97, 34.7], [-4.84, 4.56, 32.66], [-2.43, 4.59, 32.66], [-1.69, 5.64, 30.59], [-2.41, 7.93, 30.68], [-4.87, 4.58, 28.69], [-2.41, 4.69, 28.44], [-1.41, 6.1, 26.52], [-2.84, 7.96, 26.88], [1.78, 3.81, 42.4], [0.86, 5.89, 43.11], [-1.67, 2.3, 40.93], [0.75, 2.35, 40.79], [1.53, 3.45, 38.76], [0.77, 5.74, 38.81], [-1.66, 2.31, 36.75], [0.75, 2.35, 36.75], [1.52, 3.44, 34.71], [0.75, 5.72, 34.7], [-1.66, 2.31, 32.66], [0.75, 2.35, 32.66], [1.55, 3.46, 30.62], [0.72, 5.73, 30.59], [-1.62, 2.39, 28.61], [0.73, 2.33, 28.64], [1.33, 2.57, 26.27], [-2.24, 2.34, 26.22]], "largest_force_eV_per_A": 0.036}, "run_times": ["structure search with the learned potential PET-MAD and D3 (108 atoms): 202 s on 16 vCPUs (Intel Xeon).", "r²SCAN+rVV10 potentials and edges of a bulk crystal in our DFT code, 2 runs (2 atoms): 4 to 6 s each on 16 vCPUs (AMD EPYC).", "HSE06 band edges of a bulk crystal in our DFT code, 2 runs (2 atoms): 4 to 6 s each on 16 vCPUs (AMD EPYC).", "r²SCAN+rVV10 relaxation of a slab in our DFT code, 3 runs (36 to 108 atoms): 28 to 168 s each on 16 vCPUs (AMD EPYC).", "r²SCAN+rVV10 single point of a slab in our DFT code, 3 runs (36 to 108 atoms): 30 to 164 s each on 16 vCPUs (AMD EPYC)."]}